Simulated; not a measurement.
{"formula": "La6SiSb2Se3", "space_group": "C2/m", "property": "Bader charges", "method": {"name": "r²SCAN+rVV10, with Bader's analysis of the density", "program": "our DFT code", "known_error": "In our tests on over 100 crystals, our DFT code's and VASP's mean charges of an element differed by 0.01 e in the median, and by about 0.3 e at most, in perchlorates, where our DFT code's match a calculation with all the electrons."}, "notes": ["A Bader charge is not an oxidation state: in a salt it's usually smaller, and in an alloy it also counts how the atoms share the space.", "Our own script averages the atoms' charges, and gives any maximum of the density on a bond between two like atoms of a non-metal or metalloid to those atoms.", "Electrons between the atoms, as in an electride, count as an atom's unless the density has a maximum there.", "The values leave out spin–orbit coupling."], "values": {"mean_charges_e": {"La": 1.58, "Si": -1.93, "Sb": -1.65, "Se": -1.43}, "mean_basin_volumes_Å3": {"La": 24.0, "Si": 37.2, "Sb": 42.1, "Se": 35.0}}, "structure": {"cell": {"a": 19.28, "b": 4.443, "c": 8.858, "beta": 102.55}, "sites": [["La", "4i", 0.1616, 0, 0.0744], ["La", "4i", 0.1634, 0, 0.5886], ["La", "4i", 0.5021, 0, 0.7623], ["Si", "2a", 0, 0, 0], ["Sb", "4i", 0.3328, 0, 0.6655], ["Se", "2c", 0, 0, 0.5], ["Se", "4i", 0.3316, 0, 0.1661]], "relaxed_in": "r²SCAN+rVV10", "starting_structure": "a guess, made by putting other elements into a known structure and scaling its cell"}, "ground_state": {"method": "r²SCAN+rVV10", "program": "our DFT code", "energy_above_hull_meV_per_atom": 27, "magnetic_order": "none"}, "run_times": {"this_property": ["Our DFT code, r²SCAN+rVV10 single point with Bader charges (12 atoms, 270 k-points): 18 s on 16 vCPUs (AMD EPYC)."]}}